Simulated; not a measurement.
{"formula": "Y6Mg23Pt", "space_group": "Fm-3m", "property": "orbital make-up of the electronic states", "method": {"name": "r²SCAN, with Löwdin's projections of the states", "program": "our DFT code", "known_error": "In our tests on 61 crystals, our DFT code and VASP agreed within 0.05 eV on a centre and 1 point on a share nine times in ten, but another choice of orbitals often changes a share by 10 to 60% of itself, and typically moves a centre by 0.1 eV, or by 0.3 for an early metal's d and 0.7 for a metal's p."}, "notes": ["Our DFT code projects the states on free atoms' orbitals, made orthogonal by Löwdin's method, and our own script averages over energy, so counts and shares are approximate.", "A shell's centre is the mean energy of the middle 80% of its filled states, over all its element's atoms, and its marks are the means around their 10% and 90% points. Its count includes its share of the bonds, so a formally empty shell has one too.", "Energies are from the Fermi level, and states are counted down to −12 eV, or −17 for Y 4d. A shell may have gaps between its marks, so its centre is a mean and needn't be a level. Weight in a distant band can pull a mark far out, and the centre too.", "Densities of states are of both spins, and are converged to about 5%, except beside narrow peaks and in dips. Those at the Fermi level are averaged over about 0.1 eV, so beside a steep edge they take in its tail.", "The d shell of Y is wide enough to take in part of the neighbours' states, so its weight in the filled states and at the Fermi level can be too high.", "These states are calculated without spin–orbit coupling, which would split Pt 5d."], "caution": "Some of these results are doubtful; see the notes after them.", "structure": {"cell": {"a": 14.318}, "sites": [["Y", "24e", 0.3041, 0, 0], ["Mg", "4a", 0, 0, 0], ["Mg", "24d", 0, 0.25, 0.25], ["Mg", "32f", 0.1206, 0.1206, 0.1206], ["Mg", "32f", 0.3298, 0.3298, 0.3298], ["Pt", "4b", 0.5, 0.5, 0.5]], "relaxed_in": "r²SCAN", "starting_structure": "a guess, made by putting other elements into another crystal's structure, and relaxing or resizing it with learned potentials"}, "values": {"filled_shells": {"Y 4d": {"electrons_per_atom": 2.5, "centre_eV": -1.41, "lower_mark_eV": -3.9, "upper_mark_eV": -0.1}, "Pt 5d": {"electrons_per_atom": 8.9, "centre_eV": -3.99, "lower_mark_eV": -4.1, "upper_mark_eV": -3.7}}, "states_at_the_fermi_level_per_eV_per_atom": 0.78, "mean_states_per_eV_per_atom_in_ranges_from_the_fermi_level": {"−1.5 to 0 eV": 0.54, "−0.3 to 0 eV": 0.64, "0 to 0.3 eV": 0.56, "0 to 1.5 eV": 0.54}, "shares_at_the_fermi_level_percent": {"Y 4d": 50, "Pt 5d": 1, "the rest": 49}, "states_at_the_fermi_level_per_eV_per_atom_of_its_element": {"Y 4d": 1.95, "Pt 5d": 0.15}}, "ground_state": {"method": "r²SCAN", "program": "our DFT code", "energy_above_hull_meV_per_atom": 0, "magnetic_order": "none"}, "notes_on_the_results": {"notes": ["Within 1.5 eV of the Fermi level the density of states, per eV and atom and averaged over about 0.1 eV, is highest (0.83) at +1.05 eV. Within 1.5 eV of the Fermi level it is lowest (0.40) at +0.80 eV.", "The rest of the states lies in shells that aren't named, such as most elements' outer s, or in no orbital, as between the atoms. At the Fermi level it is so large that the named shells are a poor description. Most metals' empty p shells aren't projected on, so their neighbours' counts and shares take in part of that weight."]}, "run_times": {"this_property": ["Our DFT code, r²SCAN single point with density of states (30 atoms, 5×5×5 k-mesh, 8×8×8 k-mesh for the density of states): 52 s on 16 vCPUs (Intel Xeon)."]}}